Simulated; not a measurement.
{"formula": "SnPO4", "space_group": "P2_1/c", "property": "orbital make-up of the electronic states", "method": {"name": "r²SCAN, with Löwdin's projections of the states", "program": "our DFT code", "known_error": "In our tests on 61 crystals, our DFT code and VASP agreed within 0.05 eV on a centre and 1 point on a share nine times in ten, but another choice of orbitals often changes a share by 10 to 60% of itself, and typically moves a centre by 0.1 eV, or by 0.3 for an early metal's d and 0.7 for a metal's p."}, "notes": ["Our DFT code projects the states on free atoms' orbitals, made orthogonal by Löwdin's method, and our own script averages over energy, so counts and shares are approximate.", "A shell's centre is the mean energy of the middle 80% of its filled states, over all its element's atoms, and its marks are the means around their 10% and 90% points. Its count includes its share of the bonds, so a formally empty shell has one too.", "What a shell has below the lowest energy that is counted, as in the 2s bands of N, O and F, is left out, so its count can be short.", "Energies are from the valence-band top, and states are counted down to −12 eV, or −17 for Sn 5s. A shell may have gaps between its marks, so its centre is a mean and needn't be a level. Weight in a distant band can pull a mark far out, and the centre too.", "The shares of the highest filled and the lowest empty state are means over any states that are degenerate with them. Those within 0.3 eV can differ, since a flatter band nearby can outweigh that state.", "The rest of the states lies in shells that aren't named, such as most elements' outer s, or in no orbital, as between the atoms.", "These states are calculated without spin–orbit coupling, which would split Sn 5p.", "The remaining notes are on the crystal's structure and ground state.", "The gap in r²SCAN is typically 20 to 30% too narrow, by our tests."], "caution": "The crystal's structure or ground state is in some doubt; see the notes after the results.", "structure": {"cell": {"a": 4.882, "b": 15.014, "c": 9.921, "beta": 117.6}, "sites": [["Sn", "4e", 0.0931, 0.099, 0.4213], ["Sn", "4e", 0.1766, 0.1415, 0.9481], ["P", "4e", 0.1795, 0.7395, 0.8922], ["P", "4e", 0.4607, 0.524, 0.7048], ["O", "4e", 0.0254, 0.6786, 0.4212], ["O", "4e", 0.068, 0.7327, 0.719], ["O", "4e", 0.1168, 0.6539, 0.955], ["O", "4e", 0.1252, 0.5423, 0.6727], ["O", "4e", 0.3258, 0.0055, 0.624], ["O", "4e", 0.4226, 0.1071, 0.84], ["O", "4e", 0.4663, 0.2517, 0.5355], ["O", "4e", 0.4719, 0.0613, 0.1219]], "relaxed_in": "r²SCAN", "starting_structure": "a guess, made by putting other elements into another crystal's structure, and relaxing or resizing it with learned potentials"}, "values": {"filled_shells": {"Sn 5s": {"electrons_per_atom": 1.2, "centre_eV": -4.41, "lower_mark_eV": -9.7, "upper_mark_eV": -0.1}, "Sn 5p": {"electrons_per_atom": 0.9, "centre_eV": -4.95, "lower_mark_eV": -8.4, "upper_mark_eV": -0.9}, "P 3p": {"electrons_per_atom": 1.0, "centre_eV": -5.8, "lower_mark_eV": -7.6, "upper_mark_eV": -3.4}, "O 2p": {"electrons_per_atom": 5.0, "centre_eV": -3.53, "lower_mark_eV": -7.5, "upper_mark_eV": -1.3}}, "shares_within_0.3_eV_of_the_valence_band_top_percent": {"O 2p": 44, "Sn 5s": 40, "Sn 5p": 12, "P 3p": 1, "the rest": 3}, "shares_within_0.3_eV_of_the_conduction_band_bottom_percent": {"Sn 5p": 32, "Sn 5s": 31, "O 2p": 13, "P 3p": 3, "the rest": 21}, "shares_of_the_highest_filled_state_percent": {"O 2p": 44, "Sn 5s": 41, "Sn 5p": 12, "P 3p": 1, "the rest": 2}, "shares_of_the_lowest_empty_state_percent": {"Sn 5p": 40, "Sn 5s": 26, "O 2p": 11, "P 3p": 2, "the rest": 22}}, "ground_state": {"method": "r²SCAN", "program": "our DFT code", "energy_above_hull_meV_per_atom": 0, "magnetic_order": "none"}, "notes_on_the_results": {"notes": ["The remaining notes are on the crystal's structure and ground state.", "Learned potentials relaxed some other structures of this formula and put them higher, and DFT didn't calculate them, so one may still be lower."]}, "run_times": {"this_property": ["Our DFT code, r²SCAN single point with density of states (48 atoms, 45 k-points, 336-point k-mesh for the density of states): 2.4 min on 16 vCPUs (AMD EPYC)."]}}